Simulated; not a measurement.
{"series": "Adsorption of the compounds M(dmamp)2 on hydroxylated α-Al₂O₃(0001), with 15.3 bridging OH per nm²", "what_changes": "the central atom M", "about": "These values are gathered from the members' own records, and the series may have further members that aren't given here. A pair of members is compared in the methods that have both. The methods disagree on it if two put it in opposite orders, each by more than any stated margin, and it's otherwise too close to tell if one is within that margin. Signs are counted likewise. A percentage is null where the mean size is within the margin. Agreement between methods doesn't show that they're right.", "quantities": [{"quantity": "adsorption energy, in eV", "methods_and_checks": ["Plane-wave PAW DFT, with one adsorbate in a periodic slab's cell. A learned potential proposed the poses, r²SCAN+rVV10 relaxed the best, and the other functionals took its lowest structure, which they relaxed again on metals and left as it was elsewhere, so another form may be lower in them. Each value is for the lowest structure found in which the adsorbate stays whole, counted from the clean slab and the free adsorbate, and is negative for binding. A member that reacted in every start, or in effect in its lowest structure, is missing. Reactions weren't searched for and no barrier was calculated, so a member with no remark on a lower product may be only metastable too. Members can also differ in their cell, as each one's coverage shows, and unlike surfaces in their slab's thickness and in how fully they're ended."], "members": [{"member": "Ni(dmamp)2", "note": "0.7 per nm²; no bond to the surface; its class is unchecked against measurements", "r²SCAN+rVV10": -1.24, "rev-vdW-DF2": -1.08, "RPBE-D3": -1.31, "HSE06-D3": -1.36, "ωB97M-V": -1.34}, {"member": "Ge(dmamp)2", "note": "0.7 per nm²; hydrogen-bonded; its class is unchecked against measurements", "r²SCAN+rVV10": -1.25, "rev-vdW-DF2": -1.11, "RPBE-D3": -1.32, "HSE06-D3": -1.43, "ωB97M-V": -1.38}, {"member": "Sn(dmamp)2", "note": "0.7 per nm²; Sn bonded to the surface's O at 2.29 Å, hydrogen-bonded, with 2 Sn–N bonds much stretched; its class is unchecked against measurements; its own record has a doubt", "r²SCAN+rVV10": -1.41, "rev-vdW-DF2": -1.29, "RPBE-D3": -1.48, "HSE06-D3": -1.65, "ωB97M-V": -1.54}], "agreement": {"margin": 0.05, "all methods": {"on_each_member's_sign": {"agree": 3, "disagree": 0}, "on_each_pair's_order": {"agree": 2, "disagree": 0, "too_close_to_tell": 1}}, "rev-vdW-DF2 against r²SCAN+rVV10": {"on_each_member's_sign": {"agree": 3, "disagree": 0}, "on_each_pair's_order": {"agree": 2, "disagree": 0, "too_close_to_tell": 1}, "mean_difference": 0.14, "mean_absolute_difference_as_percent_of_the_mean_size": 10.8, "mean_absolute_difference_in_changes_between_members_as_percent_of_their_mean_size": 23.5}, "RPBE-D3 against r²SCAN+rVV10": {"on_each_member's_sign": {"agree": 3, "disagree": 0}, "on_each_pair's_order": {"agree": 2, "disagree": 0, "too_close_to_tell": 1}, "mean_difference": -0.07, "mean_absolute_difference_as_percent_of_the_mean_size": 5.4, "mean_absolute_difference_in_changes_between_members_as_percent_of_their_mean_size": 0.0}, "HSE06-D3 against r²SCAN+rVV10": {"on_each_member's_sign": {"agree": 3, "disagree": 0}, "on_each_pair's_order": {"agree": 2, "disagree": 0, "too_close_to_tell": 1}, "mean_difference": -0.18, "mean_absolute_difference_as_percent_of_the_mean_size": 13.8, "mean_absolute_difference_in_changes_between_members_as_percent_of_their_mean_size": 70.6}, "ωB97M-V against r²SCAN+rVV10": {"on_each_member's_sign": {"agree": 3, "disagree": 0}, "on_each_pair's_order": {"agree": 2, "disagree": 0, "too_close_to_tell": 1}, "mean_difference": -0.12, "mean_absolute_difference_as_percent_of_the_mean_size": 9.2, "mean_absolute_difference_in_changes_between_members_as_percent_of_their_mean_size": 17.6}}}]}